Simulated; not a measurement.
{"material": "amorphous Ta₄₀Si₃₅Y₂₅ oxynitride with 29% N", "family": "silicate, aluminate and oxynitride glasses", "design": {"Al": 0, "Mg": 0, "Sr": 0, "La": 0, "Y": 25, "Sc": 0, "Ta": 40, "Ti": 0, "nitrogen": 29}, "nominal_atomic_percent": {"Ta": 14.22, "Si": 12.45, "Y": 8.89, "O": 45.75, "N": 18.69}, "method": "One small cell of this glass, which a learned potential quenched from the melt. r²SCAN in the DFT code relaxed the atoms without spin, in a cell whose volume the potential had set, and HSE06 was run on the result. A gap lies between a cell's highest filled and lowest empty levels at Γ, so tail and defect states count. The formation energy is from the elements' crystals and O₂ and N₂ molecules, with no correction. The quench is many orders of magnitude faster than any real melt's, and the glass has no hydrogen or pores, so a deposited film may be denser or lighter. This composition may crystallise, unmix or lose nitrogen when it is really melted.", "check_against_measurements": "None of these values has been checked against measurements.", "atoms_in_the_cell": {"N": 15, "O": 37, "Si": 10, "Ta": 11, "Y": 8}, "shows_crystalline_order": false, "formation_energy_ev_per_atom": -2.567, "r2scan_gap_ev": 2.505, "hse06_gap_ev": 3.344, "relaxation": {"converged": true, "steps": 11, "energy_change_ev": -0.318, "largest_force_left_ev_per_angstrom": 0.043}, "structure_from_the_learned_potential": {"cubic_cell_side_angstrom": 10.356, "positions_angstrom": {"N": [[0.564, 7.538, 1.004], [5.261, 5.857, 4.336], [2.534, 6.715, 2.645], [8.612, 8.157, 8.392], [4.473, 3.833, 6.499], [5.761, 7.794, 9.617], [1.647, 4.501, 1.8], [1.812, 2.716, 7.255], [9.472, 3.413, 8.656], [1.896, 10.264, 8.793], [2.314, 3.75, 4.834], [6.191, 1.917, 5.944], [6.273, 3.19, 8.567], [8.348, 0.257, 5.309], [0.049, 5.577, 6.776]], "O": [[7.936, 8.092, 5.701], [1.582, 9.417, 3.053], [8.498, 8.44, 0.933], [10.029, 2.309, 5.553], [3.856, 1.973, 10.203], [2.064, 1.798, 2.472], [3.832, 5.774, 0.071], [6.107, 4.708, 2.023], [8.268, 3.872, 6.393], [4.139, 10.253, 2.075], [7.56, 3.088, 3.717], [7.778, 3.538, 0.278], [7.674, 6.292, 3.255], [8.389, 5.8, 10.155], [6.72, 9.397, 3.501], [1.253, 2.375, 10.289], [7.256, 5.934, 7.618], [0.193, 9.699, 6.688], [2.648, 9.928, 6.216], [7.003, 0.996, 0.692], [2.523, 5.225, 7.554], [5.426, 7.256, 1.854], [6.584, 9.591, 7.357], [4.173, 8.415, 4.315], [1.73, 7.768, 7.528], [3.367, 8.11, 0.684], [0.828, 6.193, 9.351], [2.746, 6.415, 5.193], [10.174, 5.413, 3.906], [10.142, 0.227, 1.15], [3.725, 1.128, 4.366], [4.269, 1.376, 7.645], [9.968, 2.849, 1.852], [4.65, 2.509, 2.466], [9.309, 8.716, 3.649], [4.998, 7.563, 6.56], [8.774, 0.774, 8.378]], "Si": [[1.199, 2.861, 1.504], [1.656, 9.381, 7.396], [6.088, 6.077, 2.895], [1.283, 6.24, 7.736], [2.838, 3.968, 6.519], [4.664, 7.152, 0.321], [4.297, 6.957, 5.173], [7.98, 9.196, 4.455], [3.629, 1.316, 2.74], [5.318, 2.626, 7.278]], "Ta": [[7.968, 2.191, 5.296], [9.374, 7.333, 9.975], [2.023, 6.121, 0.824], [2.554, 1.629, 8.926], [3.182, 8.537, 2.662], [1.687, 5.316, 3.861], [6.521, 7.724, 7.892], [8.672, 9.787, 7.191], [7.775, 4.331, 8.756], [10.314, 3.631, 7.019], [10.259, 9.027, 2.044]], "Y": [[6.516, 9.446, 1.327], [8.49, 4.458, 2.145], [5.725, 2.799, 0.543], [8.518, 5.977, 5.408], [9.058, 1.712, 10.335], [4.842, 10.2, 5.956], [5.146, 3.542, 4.359], [1.623, 1.311, 5.162]]}}, "structure_relaxed_by_dft": {"cubic_cell_side_angstrom": 10.356, "positions_angstrom": {"N": [[0.496, 7.458, 1.046], [5.246, 5.862, 4.3], [2.567, 6.69, 2.621], [8.611, 8.139, 8.361], [4.469, 3.859, 6.528], [5.734, 7.723, 9.567], [1.601, 4.469, 1.855], [1.82, 2.748, 7.312], [9.502, 3.402, 8.703], [1.966, 10.255, 8.809], [2.301, 3.799, 4.892], [6.207, 1.987, 5.968], [6.268, 3.217, 8.6], [8.26, 0.238, 5.334], [0.046, 5.546, 6.771]], "O": [[7.918, 8.053, 5.648], [1.593, 9.353, 2.986], [8.501, 8.478, 0.908], [10.025, 2.315, 5.573], [3.94, 1.787, 10.247], [2.076, 1.785, 2.503], [3.789, 5.746, 0.086], [6.158, 4.699, 1.994], [8.264, 3.838, 6.454], [4.172, 10.261, 2.112], [7.558, 3.13, 3.754], [7.823, 3.544, 0.274], [7.681, 6.29, 3.241], [8.357, 5.829, 10.17], [6.697, 9.36, 3.471], [1.322, 2.404, 10.31], [7.246, 5.911, 7.579], [0.195, 9.798, 6.736], [2.666, 9.963, 6.216], [7.07, 0.994, 0.741], [2.55, 5.303, 7.582], [5.419, 7.234, 1.825], [6.555, 9.546, 7.358], [4.141, 8.406, 4.276], [1.685, 7.805, 7.485], [3.401, 8.156, 0.651], [0.8, 6.249, 9.328], [2.712, 6.445, 5.182], [10.16, 5.372, 3.918], [10.242, 0.162, 1.011], [3.746, 1.169, 4.379], [4.274, 1.4, 7.646], [9.962, 2.766, 1.881], [4.642, 2.545, 2.459], [9.303, 8.813, 3.608], [4.958, 7.533, 6.539], [8.664, 0.813, 8.303]], "Si": [[1.184, 2.816, 1.523], [1.662, 9.42, 7.391], [6.101, 6.063, 2.867], [1.262, 6.271, 7.718], [2.836, 4.014, 6.582], [4.641, 7.115, 0.304], [4.276, 6.956, 5.137], [7.956, 9.185, 4.437], [3.656, 1.331, 2.746], [5.327, 2.655, 7.302]], "Ta": [[7.98, 2.199, 5.303], [9.37, 7.325, 9.929], [1.995, 6.08, 0.876], [2.622, 1.606, 8.961], [3.2, 8.545, 2.604], [1.68, 5.318, 3.895], [6.477, 7.682, 7.852], [8.657, 9.794, 7.173], [7.793, 4.321, 8.754], [10.314, 3.614, 7.05], [10.218, 9.006, 1.976]], "Y": [[6.483, 9.457, 1.31], [8.528, 4.492, 2.137], [5.758, 2.783, 0.553], [8.507, 5.952, 5.43], [9.085, 1.701, 10.31], [4.857, 10.245, 5.97], [5.129, 3.539, 4.387], [1.667, 1.407, 5.244]]}}, "run_times": ["a learned potential's quench at 7 K/ps in LAMMPS, 4 melts to a run, 4 runs (402 atoms): 5,306 to 5,420 s each on 4 vCPUs (AMD EPYC).", "a learned potential's quench of 6 small cells in LAMMPS (82 atoms): 229 s on 4 vCPUs (AMD EPYC).", "r²SCAN relaxation, 6 runs (81 to 82 atoms): 53 to 113 s each on 16 vCPUs (AMD EPYC, Intel Xeon).", "r²SCAN single point, 6 runs (81 to 82 atoms): 9 to 17 s each on 16 vCPUs (AMD EPYC, Intel Xeon).", "HSE06 single point, 6 runs (81 to 82 atoms): 26 to 46 s each on 16 vCPUs (Intel Xeon)."]}